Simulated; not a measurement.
{"material": "Pm-3m MgAg(110) on I4₁/amd TiO₂(101)", "family": "metals on semiconductors and insulators", "design": {"substrate": "TiO2 I4_1/amd", "film": "MgAg", "fit": 1}, "method": "One abrupt interface between two stoichiometric slabs in vacuum, at 0 K, with the film strained to the substrate. Indices are on the axes of each space group's standard setting. Each crystal was relaxed beforehand in r²SCAN+rVV10 in VASP. The learned potential PET-MAD ranked its faces and endings, and with D3 chose the arrangement, and but for magnetic metals and some other magnets set the film's thinning and inner displacements and each slab's far face, which DFT holds as they are. r²SCAN+rVV10 in our DFT code (PAW, 480 eV, dipole correction) relaxed up to 6 Å on each side of the interface, and the same atoms of each slab alone, for up to three pairs of endings. The values are those of the pair with the highest work of separation less the cost of its two cuts, which is the potential's less what the bare slabs gain in DFT. Band edges are those of the unstrained bulk crystals in HSE06, plus any spin–orbit shift from r²SCAN in VASP, lined up by the atoms' potentials in each slab's middle, and followed to the interface along any field there.", "check_against_measurements": {"summary": "The barriers were compared with published measurements on 249 pairs, whatever face was measured and with a pair's two barriers related by its measured gap, and were 0.45 eV off for electrons and 0.53 for holes (root mean square), with the largest misses on wide gaps. Their differences between two substrates under one metal beat predicting none, though for electrons only narrowly without the gaps of over 5 eV, but those between two metals on one substrate didn't: they were 0.44 eV off against 0.38, though 70% of those measured at 0.2 eV or more had the right sign. The works were compared with those of 62 pairs, mostly from liquid drops on ceramics or glass and then raised by 28% (the median by which the solid metals' calculated surface energies exceed their liquids' measured surface tensions), and were 0.76 J/m² too high on average, most of all on nitrides, SiC and diamond, and their differences were worse than predicting none (1.04 against 0.54 J/m²). The dipole is unchecked. Where two metals' barriers were calculated to differ by 0.65 eV or more, the measured difference was typically a third of that, so a ranking of metals is the calculation's, and may not hold in real contacts. The 25 electron barriers that were calculated at 0.6 eV or less, with 1.5 eV or more for holes, were 0.5 eV too low on average. About a fifth of the library was added after this comparison: most of its magnets, ordered alloys and semimetals, every crystal of over 24 atoms, and those with Pr, Nd or a noble gas. Eleven electron barriers with those metals, seven of them Cr's, were then 0.77 eV off, or 0.43 without Cr on BN, which was 2.2 eV too low. Three more were stopped unfinished.", "properties": {"electron barrier": {"bar": "missed, with an error in a change of substrate of 0.63 eV, against a bar of 0.40 and 1.31 for predicting no change", "least_change_taken_as_resolved": "0.65 eV"}, "hole barrier": {"bar": "missed, with an error in a change of substrate of 0.80 eV, against a bar of 0.40 and 1.71 for predicting no change", "least_change_taken_as_resolved": "0.8 eV"}}, "failed": {"a barrier's change between two metals on one substrate": "an error of 0.44 eV, against a bar of 0.40 and 0.38 for predicting no change", "work of separation": "an error in a change of 1.04 J/m², against a bar of 0.45 and 0.54 for predicting no change"}}, "known_limit": "Against measurements of liquid metals on crystals with a gap, this method's works of separation did worse than predicting no change. They are those of ideal, clean faces, and can be many times the measured ones, above all on diamond, SiC and nitrides. Our DFT code often warns that a k-mesh, which is shifted off Γ, lacks the crystal's symmetry. For 107 bulk crystals with that warning, the HSE06 gaps were within 0.1 eV of VASP's. Its effect on the slabs is untested.", "warnings": ["Nothing tests how far the two crystals would react in time, or whether this interface could be grown. Other faces, endings or oxygen contents can give very different values."], "caution": "Some of these results are doubtful; see the notes after them.", "substrate": {"formula": "TiO2", "space_group": "I4_1/amd", "lattice_lengths_A": [3.785, 3.785, 9.516], "face": "(101)", "cells_in_the_ending": 1, "outer_planes_before_relaxing": "O, TiO at 0.8 Å, TiO at 1.5 Å, O at 2.3 Å", "on_the_relaxed_bare_face": "each element's outermost atom lies at a depth of 0.0 Å for O and 0.8 Å for Ti", "hse06_gap_eV": 3.59, "r2scan_rvv10_gap_without_spin_orbit_coupling_eV": 2.48, "spin_orbit_coupling_included": false, "bare_ionisation_energy_eV": 8.53, "bare_electron_affinity_eV": 4.94}, "film": {"formula": "MgAg", "space_group": "Pm-3m", "lattice_lengths_A": [3.286, 3.286, 3.286], "face": "(110)", "cells_in_the_ending": 1, "outer_planes_before_relaxing": "MgAg, MgAg at 2.3 Å", "on_the_relaxed_bare_face": "each element's outermost atom lies at a depth of 0.0 Å for Mg and 0.3 Å for Ag", "note": "The lattice lengths are the unstrained crystal's, and the bare levels the strained film's.", "bare_work_function_eV": 4.18}, "fit": "4 cells of MgAg(110) on 3 of TiO₂(101), with [1-11] along [1-1-1], in 58.2 Å² and 148 atoms; the film is strained by −0.2% and −4.6% in the plane and +1.8% along its normal", "values": {"electron_barrier_eV": 0.06, "hole_barrier_eV": 3.53, "work_of_separation_J_per_m2": 1.3, "shortest_distance_across_A": 1.95, "interface_dipole_eV": -0.82}, "standard_errors": {"electron_barrier_eV": 0.2, "hole_barrier_eV": 0.2, "interface_dipole_eV": 0.2}, "definitions": {"electron_barrier_eV": "The substrate's conduction edge less the Fermi level.", "hole_barrier_eV": "The Fermi level less the substrate's valence edge.", "work_of_separation_J_per_m2": "The energy to part the interface into two relaxed slabs, with the film still strained.", "shortest_distance_across_A": "The shortest distance between an atom of the substrate and one of the film.", "interface_dipole_eV": "How far joining raises the film's levels against the substrate's, from where a common vacuum level puts them.", "standard_errors": "Rough allowances for tied endings, a field in a slab, charge in r²SCAN's bands or a semimetal's gap on the k-mesh. They aren't statistical, and leave out the method's own error."}, "search": ["the learned potential PET-MAD, with D3's dispersion, relaxed 32 placings, and has a work of separation of 1.49 J/m² for this one", "TiO₂ ends, before relaxing and in one cell of its face, in O, TiO at 0.8 Å, TiO at 1.5 Å, O at 2.3 Å", "MgAg ends, before relaxing and in one cell of its face, in MgAg, MgAg at 2.3 Å"], "other_endings": [], "bonding": "shortest distance across 1.95 Å (Mg–O, the film's atom first); contacts within 1.17 times their covalent radii and 0.7 Å of both atoms' shortest: Mg–O 13.8 per nm² at 1.95–2.18 Å, Ag–Ti 6.9 per nm² at 3.13–3.31 Å", "structure": {"cell_A": [[1.893, 5.121, 0.0], [-9.463, 5.121, 0.0], [0.0, 0.0, 44.8]], "symbols": "O Ti O O Ti O O Ti O O Ti O O Ti O O Ti O O Ti O O Ti O O Ti O O Ti O O Ti O O Ti O O Ti O O Ti O O Ti O O Ti O O Ti O O Ti O O Ti O O Ti O O Ti O O Ti O O Ti O O Ti O O Ti O O Ti O O Ti O O Ti O O Ti O O Ti O O Ti O O Ti O O Ti O O Ti O O Ti O O Ti O Mg Ag Mg Ag Mg Ag Mg Ag Mg Ag Mg Ag Mg Ag Mg Ag Mg Ag Mg Ag Mg Ag Mg Ag Mg Ag Mg Ag Mg Ag Mg Ag Mg Ag Mg Ag Mg Ag Mg Ag", "substrate_atoms": 108, "positions_from_the_learned_potential_A": [[-5.68, 6.07, 6.75], [-5.68, 7.68, 7.61], [-3.79, 8.18, 7.39], [-7.57, 4.52, 8.16], [-5.69, 4.89, 8.18], [-5.68, 6.75, 9.12], [-5.68, 4.5, 10.21], [-5.67, 6.26, 11.01], [-3.79, 6.66, 11.14], [-5.68, 8.14, 11.69], [-5.68, 3.39, 11.84], [-5.68, 5.23, 12.57], [-3.79, 8.17, 13.74], [-5.68, 4.9, 14.48], [-3.79, 5.26, 14.62], [-5.68, 6.74, 15.21], [-3.79, 7.11, 15.36], [-5.68, 3.83, 16.09], [-3.79, 6.77, 17.26], [-5.68, 3.5, 17.99], [-5.68, 8.99, 18.14], [-5.68, 5.34, 18.73], [-3.79, 5.71, 18.87], [-3.79, 7.55, 19.61], [-3.79, 5.38, 20.78], [-3.79, 7.22, 21.51], [-5.67, 7.55, 21.71], [-5.68, 3.94, 22.26], [-7.58, 4.32, 22.33], [-3.69, 6.13, 23.13], [-5.8, 9.07, 24.33], [-3.87, 5.75, 24.95], [-5.66, 6.26, 25.05], [-3.8, 7.6, 25.88], [-5.65, 8.09, 25.91], [-7.13, 4.78, 26.69], [-0.0, 0.95, 6.75], [-0.0, 2.56, 7.61], [-7.57, 8.18, 7.39], [-0.0, 4.52, 8.16], [-7.58, 10.01, 8.18], [-0.0, 1.63, 9.12], [-7.57, 9.62, 10.21], [0.0, 1.14, 11.01], [-7.57, 6.66, 11.14], [-0.0, 3.02, 11.69], [-7.57, 8.51, 11.84], [-0.0, 0.11, 12.57], [-7.57, 8.17, 13.74], [-7.57, 10.02, 14.48], [-7.57, 5.26, 14.62], [-0.0, 1.62, 15.21], [-7.57, 7.11, 15.36], [-7.57, 8.95, 16.09], [-7.57, 6.77, 17.26], [-7.57, 8.62, 17.99], [0.0, 3.86, 18.14], [-0.0, 0.22, 18.73], [-7.57, 5.71, 18.87], [-7.57, 7.55, 19.61], [-7.57, 5.38, 20.78], [-7.57, 7.22, 21.51], [-0.01, 2.42, 21.7], [-7.57, 9.07, 22.19], [0.01, 4.31, 22.33], [-7.58, 6.13, 23.14], [0.14, 3.86, 24.3], [-7.53, 5.76, 25.02], [0.01, 0.91, 25.28], [-7.55, 7.5, 26.14], [-0.02, 2.81, 25.82], [-0.22, 4.56, 26.71], [-1.9, 6.07, 6.75], [-3.79, 2.56, 7.61], [-1.89, 3.06, 7.39], [-3.79, 4.52, 8.16], [-1.9, 4.89, 8.18], [-1.89, 6.75, 9.12], [-1.89, 4.5, 10.21], [-1.89, 6.26, 11.01], [-1.89, 1.54, 11.14], [-3.79, 3.02, 11.69], [-1.89, 3.39, 11.84], [-1.89, 5.23, 12.57], [-1.89, 3.05, 13.74], [-1.89, 4.9, 14.48], [0.0, 5.26, 14.62], [-1.89, 6.74, 15.21], [-1.89, 1.99, 15.36], [-1.89, 3.83, 16.09], [-1.89, 1.65, 17.26], [-1.89, 3.5, 17.99], [-3.79, 3.86, 18.14], [-1.89, 5.34, 18.73], [0.0, 5.71, 18.87], [-1.89, 2.43, 19.61], [0.0, 5.38, 20.78], [-1.89, 2.1, 21.51], [-3.78, 2.46, 21.65], [-1.88, 3.92, 22.27], [-3.78, 4.3, 22.31], [-0.07, 6.1, 23.18], [-3.82, 3.91, 24.24], [0.04, 5.7, 25.04], [-1.94, 5.99, 25.39], [-1.9, 2.46, 25.75], [-3.8, 2.81, 25.77], [-3.89, 4.59, 26.63], [-5.36, 4.33, 38.05], [-4.41, 6.88, 37.77], [-3.47, 5.6, 35.5], [-6.31, 5.6, 35.62], [-5.37, 4.32, 33.21], [-4.42, 6.88, 33.21], [-3.37, 5.56, 30.74], [-6.23, 5.47, 30.45], [-5.41, 4.4, 27.88], [-4.42, 7.0, 28.67], [-7.26, 6.89, 38.05], [-6.31, 9.45, 37.77], [-5.37, 8.16, 35.5], [-8.21, 8.16, 35.62], [-7.26, 6.88, 33.21], [-6.32, 9.44, 33.21], [-5.39, 8.05, 31.03], [-8.2, 8.18, 30.81], [-7.45, 6.64, 28.04], [-6.25, 9.1, 28.81], [0.32, 4.33, 38.05], [-0.63, 1.76, 37.77], [-9.15, 5.6, 35.5], [-0.64, 5.6, 35.62], [0.31, 4.32, 33.21], [-0.64, 1.76, 33.21], [-9.05, 5.62, 30.87], [-0.53, 5.63, 30.8], [0.56, 4.48, 28.5], [-0.62, 1.96, 28.74], [-1.58, 6.89, 38.05], [-2.52, 4.32, 37.77], [-1.58, 3.04, 35.5], [-4.42, 3.04, 35.62], [-1.59, 6.88, 33.21], [-2.53, 4.32, 33.21], [-1.62, 3.13, 30.9], [-4.53, 3.09, 30.99], [-2.1, 5.06, 27.33], [-3.42, 2.2, 28.71]], "relaxed_positions_A": [[-5.68, 6.07, 6.75], [-5.68, 7.68, 7.61], [-3.79, 8.18, 7.39], [-7.57, 4.52, 8.16], [-5.69, 4.89, 8.18], [-5.68, 6.75, 9.12], [-5.68, 4.5, 10.21], [-5.67, 6.26, 11.01], [-3.79, 6.66, 11.14], [-5.68, 8.14, 11.69], [-5.68, 3.39, 11.84], [-5.68, 5.23, 12.57], [-3.79, 8.17, 13.74], [-5.68, 4.9, 14.48], [-3.79, 5.26, 14.62], [-5.68, 6.74, 15.21], [-3.79, 7.11, 15.36], [-5.68, 3.83, 16.09], [-3.79, 6.77, 17.26], [-5.68, 3.5, 17.99], [-5.68, 8.99, 18.14], [-5.68, 5.34, 18.73], [-3.79, 5.71, 18.87], [-3.79, 7.55, 19.61], [-3.79, 5.38, 20.78], [-3.79, 7.22, 21.51], [-5.67, 7.57, 21.7], [-5.69, 3.94, 22.27], [-7.58, 4.31, 22.34], [-3.72, 6.14, 23.14], [-5.78, 9.07, 24.33], [-3.87, 5.76, 24.96], [-5.67, 6.21, 25.15], [-3.8, 7.6, 25.9], [-5.66, 8.05, 25.91], [-7.19, 4.76, 26.73], [-0.0, 0.95, 6.75], [-0.0, 2.56, 7.61], [-7.57, 8.18, 7.39], [-0.0, 4.52, 8.16], [-7.58, 10.01, 8.18], [-0.0, 1.63, 9.12], [-7.57, 9.62, 10.21], [0.0, 1.14, 11.01], [-7.57, 6.66, 11.14], [0.0, 3.02, 11.69], [-7.57, 8.51, 11.84], [0.0, 0.11, 12.57], [-7.57, 8.17, 13.74], [-7.57, 10.02, 14.48], [-7.57, 5.26, 14.62], [0.0, 1.62, 15.21], [-7.57, 7.11, 15.36], [-7.57, 8.95, 16.09], [-7.57, 6.77, 17.26], [-7.57, 8.62, 17.99], [0.0, 3.86, 18.14], [0.0, 0.22, 18.73], [-7.57, 5.71, 18.87], [-7.57, 7.55, 19.61], [-7.57, 5.38, 20.78], [-7.57, 7.22, 21.51], [-0.0, 2.44, 21.69], [-7.57, 9.07, 22.22], [0.01, 4.3, 22.34], [-7.57, 6.15, 23.15], [0.1, 3.88, 24.31], [-7.55, 5.74, 25.0], [0.02, 0.9, 25.34], [-7.56, 7.52, 26.13], [-0.02, 2.81, 25.84], [-0.19, 4.55, 26.73], [-1.9, 6.07, 6.75], [-3.79, 2.56, 7.61], [-1.89, 3.06, 7.39], [-3.79, 4.52, 8.16], [-1.9, 4.89, 8.18], [-1.89, 6.75, 9.12], [-1.89, 4.5, 10.21], [-1.89, 6.26, 11.01], [-1.89, 1.54, 11.14], [-3.79, 3.02, 11.69], [-1.89, 3.39, 11.84], [-1.89, 5.23, 12.57], [-1.89, 3.05, 13.74], [-1.89, 4.9, 14.48], [0.0, 5.26, 14.62], [-1.89, 6.74, 15.21], [-1.89, 1.99, 15.36], [-1.89, 3.83, 16.09], [-1.89, 1.65, 17.26], [-1.89, 3.5, 17.99], [-3.79, 3.86, 18.14], [-1.89, 5.34, 18.73], [0.0, 5.71, 18.87], [-1.89, 2.43, 19.61], [0.0, 5.38, 20.78], [-1.89, 2.1, 21.51], [-3.78, 2.46, 21.66], [-1.89, 3.93, 22.27], [-3.78, 4.29, 22.31], [-0.04, 6.12, 23.18], [-3.81, 3.91, 24.25], [0.03, 5.72, 25.02], [-1.94, 5.98, 25.43], [-1.9, 2.46, 25.82], [-3.79, 2.8, 25.71], [-3.88, 4.54, 26.65], [-5.35, 4.3, 38.19], [-4.4, 6.86, 37.91], [-3.46, 5.57, 35.65], [-6.3, 5.57, 35.76], [-5.36, 4.29, 33.35], [-4.41, 6.85, 33.35], [-3.34, 5.54, 30.87], [-6.19, 5.36, 30.46], [-5.46, 4.28, 27.81], [-4.41, 6.89, 28.75], [-7.24, 6.86, 38.19], [-6.29, 9.42, 37.91], [-5.35, 8.13, 35.65], [-8.19, 8.13, 35.76], [-7.25, 6.85, 33.35], [-6.3, 9.41, 33.35], [-5.41, 7.97, 31.16], [-8.22, 8.21, 30.91], [-7.5, 6.51, 27.99], [-6.26, 8.94, 28.88], [0.33, 4.3, 38.19], [-0.61, 1.73, 37.91], [-9.14, 5.57, 35.65], [-0.62, 5.57, 35.76], [0.32, 4.29, 33.35], [-0.62, 1.73, 33.35], [-8.98, 5.6, 30.96], [-0.47, 5.6, 30.94], [0.61, 4.56, 28.52], [-0.6, 2.04, 28.82], [-1.56, 6.86, 38.19], [-2.51, 4.3, 37.91], [-1.57, 3.01, 35.65], [-4.4, 3.01, 35.76], [-1.57, 6.85, 33.35], [-2.52, 4.29, 33.35], [-1.63, 3.1, 31.04], [-4.53, 3.07, 31.09], [-2.08, 4.99, 27.32], [-3.43, 2.09, 28.81]], "largest_force_eV_per_A": 0.054}, "notes_on_the_results": {"warnings": ["The Fermi level has reached r²SCAN's own conduction band, whose carriers hold it back, so the barriers are less sure. The edges are read just behind the relaxed atoms.", "The joined cell has rearranged, moving an atom of Ag in MgAg by 2.4 Å, and another search could end elsewhere.", "The crystals have begun to react or mix, and the values include that. These atoms have lost at least half of their shortest bonds to their own crystal, and are bonded to the other: 1 Mg of MgAg (from Ag to O)."]}, "run_times": ["structure search with the learned potential PET-MAD and D3 (148 atoms): 339 s on 16 vCPUs (AMD EPYC).", "r²SCAN+rVV10 potentials and edges of a bulk crystal in our DFT code (6 atoms): 7 s on 16 vCPUs (Intel Xeon).", "HSE06 band edges of a bulk crystal in our DFT code (6 atoms): 8 s on 16 vCPUs (AMD EPYC).", "r²SCAN+rVV10 relaxation of a slab in our DFT code, 3 runs (40 to 148 atoms): 23 to 487 s each on 16 vCPUs (AMD EPYC).", "r²SCAN+rVV10 single point of a slab in our DFT code, 3 runs (40 to 148 atoms): 40 to 367 s each on 16 vCPUs (AMD EPYC)."]}